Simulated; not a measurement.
{"property": "nucleation of a metal on a surface: a small cluster, flat against heaped", "metal": "Zn", "atoms": 6, "substrate": "TiN(111), with a full layer of F in the places of the next N", "series": ["Zn clusters on TiN(111), with a full layer of F in the places of the next N, by the number of atoms", "Clusters of 6 atoms on TiN(111), with a full layer of F in the places of the next N, by the metal", "Clusters of 6 Zn atoms, by the substrate"], "slab": "The slab was cut from the bulk crystal, with 7 atomic layers, of which 4 are Ti. The lowest 3 are held at the bulk's places. A held layer of O covers its back. Its cell has 108 atoms. The full, ordered layer is an idealised ending.", "method": "Plane-wave PAW DFT, with a dipole correction, a 3×3 k-mesh and 0.15 eV of Gaussian smearing, from which the energies are extrapolated to none. r²SCAN+rVV10 (cutoff 570 eV) chose the structures. RPBE (510 eV) and PBEsol (510 eV) relaxed those again wherever they give a value, with no wider search. All are on r²SCAN+rVV10's lattice. In the DFT code each final energy had a search for lower electronic states with collinear spins, which doesn't try every magnetic order. There is no spin–orbit, zero-point or thermal term, and no vibrations were calculated. The free atom is in each method's lowest state, which needn't be the real atom's.", "search": "The learned potentials PET-MAD-S v1.6.0 and PET-OMat-S v1.0.0 (with D3) and a third one relaxed 490 random, grown and altered starts, and any that split or came within 4.3 Å of its periodic image was dropped. r²SCAN+rVV10 at 450 eV on a 2×2 k-mesh shifted off Γ began to relax 18 of their low structures, and went on with 8, of which 4 had the full settings. A potential also chose some of the relaxations' steps, but every structure here ends on DFT's own forces (at most 0.06 eV/Å, or 0.08 in the other relaxed methods).", "definitions": "A cluster is heaped if an atom sits on top of others, or stands over 1.2 Å above one and clearly further from the slab, so an upright one counts. Any other is called flat, and can be tilted, puckered or even three-dimensional. Either may be a saddle. One under which a bond of the slab has parted counts apart, as reacted. Reactions, alloying and defects weren't searched for. But for their difference, the energies are of the lower of flat and heaped, and a positive binding is a gain.", "known_errors": "This method missed our own marks against measurements. In r²SCAN+rVV10, dimers' binding on metals had a median error of 47% (0.09 eV; always guessing the measured median gives 34%), too strong in 6 of 14, with the right sign in 10 of 11 changes over 0.1 eV. Lone atoms' binding, nearly all on metals, had a median error of 26% (0.53 eV; always guessing the measured median gives 15%), too strong in 21 of 26, with the right sign in 48 of 62 changes over 0.1 eV. Whether the flat cluster of six is the lower gave the observed wetting in 50 of 59 pairs, and wrongly said 'wets' in 9 and 'does not wet' in 0, while guessing that metals alone are wetted gets 50. No nitride, silica or passivated face was among these. A search of twice the effort from another seed, on 25 random pairs of this sort, ended over 0.1 eV lower for 8 of 129 structures and as much higher for 1 (by at most 1.2 eV, or 11% of that one's binding against free atoms). It found 6 forms that the first hadn't, and missed 3. With a denser mesh (and a metal one layer thicker) or a wider sheet, the binding per atom of 12 clusters of four against free atoms moved by at most 0.09 eV (2%). Heaped less flat moved by at most 0.11 eV (10% of its mean size), but for one case whose new search missed the lowest heap, by 2.0 eV.", "doubts": ["Some of these results are doubtful; see the notes after them."], "energies_eV": {"heaped less flat, for the whole cluster (positive if flat is lower)": {"r²SCAN+rVV10": -0.2, "RPBE": -0.3, "PBEsol": -0.36}, "binding per atom, against lone adatoms": {"r²SCAN+rVV10": 0.35, "RPBE": 0.09, "PBEsol": 0.38}, "binding of the last atom, against a lone adatom": {"r²SCAN+rVV10": 0.43, "RPBE": 0.08, "PBEsol": 0.43}, "energy per atom over the bulk metal": {"r²SCAN+rVV10": 1.22, "RPBE": 0.63, "PBEsol": 1.18}, "binding per atom, against free atoms": {"r²SCAN+rVV10": 0.47, "RPBE": 0.12, "PBEsol": 0.4}, "binding against two clusters, of 4 and 2 atoms": {"r²SCAN+rVV10": 0.67, "RPBE": 0.18, "PBEsol": 0.63}, "binding against two clusters, of 3 and 3 atoms": {"r²SCAN+rVV10": 1.06, "RPBE": 0.47, "PBEsol": 1.15}}, "agreement_on_the_sign": {"heaped less flat, for the whole cluster (positive if flat is lower)": "all 3 methods agree", "binding per atom, against lone adatoms": "all 3 methods agree"}, "structures_in_r²SCAN+rVV10": {"surface_cell_ang": [[10.35, 0.0], [-5.17, 8.96]], "flat": {"shape": "planar", "raised_atoms": 0, "distances_between_neighbours_ang": [2.58, 2.58, 2.58, 2.58, 2.58, 2.58, 2.95, 2.95, 2.97], "each_atom's_nearest_in_the_slab_ang": ["F 3.31", "F 3.30", "F 3.12, F 3.49, F 3.50", "F 3.11, F 3.50, F 3.50", "F 3.31", "F 3.12, F 3.48, F 3.49"], "heights_over_the_clean_slab's_highest_atom_but_H_ang": [2.84, 2.84, 2.86, 2.86, 2.84, 2.86], "largest_move_of_a_slab_atom_but_H_ang": 0.01, "bader_charge_e": 0.18, "atoms'_Hirshfeld_moments_muB": [0.0, 0.0, 0.0, 0.0, 0.0, 0.0], "moment_of_the_cell_muB": 0.0, "work_function_eV": 4.43, "binding_within_the_cluster_lifted_off_and_frozen_eV": 1.73, "binding_of_that_frozen_cluster_to_the_slab_eV": 0.88, "distance_to_its_periodic_image_ang": 5.7, "atoms_from_its_middle_ang": ["Zn 0.86 -1.48 -0.01", "Zn 0.85 1.47 -0.01", "Zn 2.97 0.01 0.01", "Zn -1.47 -2.57 0.01", "Zn -1.71 0.00 -0.01", "Zn -1.49 2.57 0.01"], "nearest_slab_atoms_ang": ["F -0.87 -1.48 -2.84", "F 1.71 0.01 -2.84", "F -0.87 1.49 -2.85", "F 1.72 -2.98 -2.84", "F -3.45 0.01 -2.84", "F 1.72 2.99 -2.84", "F -3.45 2.99 -2.84", "F 4.30 1.50 -2.85", "F -0.87 4.49 -2.85", "F -0.87 -4.47 -2.86", "F -3.45 -2.98 -2.84", "F 4.30 -1.49 -2.86"]}, "heaped": {"shape": "three-dimensional", "raised_atoms": 1, "distances_between_neighbours_ang": [2.56, 2.58, 2.59, 2.6, 2.61, 2.61, 2.63, 2.63, 2.79], "each_atom's_nearest_in_the_slab_ang": ["F 3.21", "F 3.23", "F 5.15", "F 3.33", "F 3.40", "F 3.31"], "heights_over_the_clean_slab's_highest_atom_but_H_ang": [2.91, 2.9, 5.11, 2.99, 3.07, 3.0], "largest_move_of_a_slab_atom_but_H_ang": 0.05, "bader_charge_e": 0.15, "atoms'_Hirshfeld_moments_muB": [0.0, 0.0, 0.0, 0.0, 0.0, 0.0], "moment_of_the_cell_muB": 0.0, "work_function_eV": 4.45, "binding_within_the_cluster_lifted_off_and_frozen_eV": 2.14, "binding_of_that_frozen_cluster_to_the_slab_eV": 0.67, "distance_to_its_periodic_image_ang": 5.1, "atoms_from_its_middle_ang": ["Zn -1.44 2.47 -0.42", "Zn 1.35 2.51 -0.43", "Zn 0.02 -1.27 1.78", "Zn -1.26 -2.01 -0.34", "Zn -0.01 0.27 -0.26", "Zn 1.34 -1.96 -0.33"], "nearest_slab_atoms_ang": ["F -2.55 3.25 -3.33", "F 2.62 3.27 -3.30", "F 0.02 1.77 -3.31", "F 2.62 -2.71 -3.30", "F -2.56 -2.73 -3.32", "F 0.03 -1.22 -3.37"]}}, "lone_adatom": {"binding_against_the_free_atom_eV": {"r²SCAN+rVV10": 0.11, "RPBE": 0.02, "PBEsol": 0.02}, "in_r²SCAN+rVV10": {"each_atom's_nearest_in_the_slab_ang": ["F 3.38"], "heights_over_the_clean_slab's_highest_atom_but_H_ang": [2.92], "largest_move_of_a_slab_atom_but_H_ang": 0.04, "bader_charge_e": 0.04, "atoms'_Hirshfeld_moments_muB": [0.0], "moment_of_the_cell_muB": 0.0, "work_function_eV": 4.33}}, "free_atom's_unpaired_electrons": {"r²SCAN+rVV10": 0.0, "RPBE": 0.0, "PBEsol": 0.0}, "bulk_metal_cohesive_energy_eV": {"r²SCAN+rVV10": 1.69, "RPBE": 0.74, "PBEsol": 1.58}, "clean_slab_in_r²SCAN+rVV10": {"work_function_eV": 4.28}, "other_runs": "Those of the lone adatom, the clean slab and the other references are in this pair's record of two atoms, and each smaller cluster's in its own.", "notes_on_the_results": {"doubts": ["With 5 and 6 Zn a learned potential gave a lower structure that came too near its periodic image, such as an endless chain, so a larger cell may hold a lower and longer shape."]}, "run_times": ["relaxations with a learned potential, and not DFT, 5 runs (114 atoms): 1 to 36 s each on one shared H100.", "search for a cluster's structures on the learned potential PET-MAD-S v1.6.0 (114 atoms): 435 s on 8 vCPUs (Intel Xeon).", "search for a cluster's structures on the learned potential PET-OMat-S v1.0.0 (114 atoms): 536 s on 8 vCPUs (AMD EPYC).", "r²SCAN+rVV10 points of a first look at a cluster, in the DFT code, 5 runs (114 atoms): 11 s each on one H100.", "r²SCAN+rVV10 points of a first look at a cluster (first steps chosen on PET-MAD-S v1.6.0, corrected to them), in the DFT code, 6 runs (114 atoms): 19 to 52 s each on one H100.", "r²SCAN+rVV10 points of a first look at a cluster (first steps chosen on PET-OMat-S v1.0.0, corrected to them), in the DFT code, 7 runs (114 atoms): 17 to 24 s each on one H100.", "r²SCAN+rVV10 points that relax a cluster, in the DFT code, 3 runs (114 atoms): 9 to 15 s each on one H100.", "r²SCAN+rVV10 points that relax a cluster (first steps chosen on PET-MAD-S v1.6.0, corrected to them), in the DFT code, 2 runs (114 atoms): 26 to 39 s each on one H100.", "r²SCAN+rVV10 points that relax a cluster (first steps chosen on PET-OMat-S v1.0.0, corrected to them), in the DFT code, 3 runs (114 atoms): 17 to 18 s each on one H100.", "r²SCAN+rVV10 points that relax a cluster, with the search for lower states (first steps chosen on PET-MAD-S v1.6.0, corrected to them), in the DFT code, 2 runs (114 atoms): 66 to 75 s each on one H100.", "r²SCAN+rVV10 points that relax a cluster, with the search for lower states, in the DFT code, 2 runs (114 atoms): 45 s each on one H100.", "RPBE points that relax a cluster, with the search for lower states, in the DFT code, 2 runs (114 atoms): 41 to 42 s each on one H100.", "PBEsol points that relax a cluster, with the search for lower states, in the DFT code, 2 runs (114 atoms): 29 to 34 s each on one H100.", "r²SCAN+rVV10 single points of a cluster lifted off its slab, with the search for lower states, in the DFT code, 2 runs (6 atoms): 10 to 11 s each on one H100."]}